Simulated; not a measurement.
{"material": "Pmmn Cu₃Sn(100) on P-3m1 ZrS₂(0001)", "family": "metals on semiconductors and insulators", "design": {"substrate": "ZrS2", "film": "Cu3Sn", "fit": 1}, "method": "One abrupt interface between two stoichiometric slabs in vacuum, at 0 K, with the film strained to the substrate. Indices are on the axes of each space group's standard setting. Each crystal was relaxed beforehand in r²SCAN+rVV10 in VASP. The learned potential PET-MAD ranked its faces and endings, and with D3 chose the arrangement, and but for magnetic metals and some other magnets set the film's thinning and inner displacements and each slab's far face, which DFT holds as they are. r²SCAN+rVV10 in our DFT code (PAW, 480 eV, dipole correction) relaxed up to 6 Å on each side of the interface, and the same atoms of each slab alone, for up to three pairs of endings. The values are those of the pair with the highest work of separation less the cost of its two cuts, which is the potential's less what the bare slabs gain in DFT. Band edges are those of the unstrained bulk crystals in HSE06, plus any spin–orbit shift from r²SCAN in VASP, lined up by the atoms' potentials in each slab's middle, and followed to the interface along any field there.", "check_against_measurements": {"summary": "The barriers were compared with published measurements on 249 pairs, whatever face was measured and with a pair's two barriers related by its measured gap, and were 0.45 eV off for electrons and 0.53 for holes (root mean square), with the largest misses on wide gaps. Their differences between two substrates under one metal beat predicting none, though for electrons only narrowly without the gaps of over 5 eV, but those between two metals on one substrate didn't: they were 0.44 eV off against 0.38, though 70% of those measured at 0.2 eV or more had the right sign. The works were compared with those of 62 pairs, mostly from liquid drops on ceramics or glass and then raised by 28% (the median by which the solid metals' calculated surface energies exceed their liquids' measured surface tensions), and were 0.76 J/m² too high on average, most of all on nitrides, SiC and diamond, and their differences were worse than predicting none (1.04 against 0.54 J/m²). The dipole is unchecked. Where two metals' barriers were calculated to differ by 0.65 eV or more, the measured difference was typically a third of that, so a ranking of metals is the calculation's, and may not hold in real contacts. The 25 electron barriers that were calculated at 0.6 eV or less, with 1.5 eV or more for holes, were 0.5 eV too low on average. About a fifth of the library was added after this comparison: most of its magnets, ordered alloys and semimetals, every crystal of over 24 atoms, and those with Pr, Nd or a noble gas. Eleven electron barriers with those metals, seven of them Cr's, were then 0.77 eV off, or 0.43 without Cr on BN, which was 2.2 eV too low. Three more were stopped unfinished.", "properties": {"electron barrier": {"bar": "missed, with an error in a change of substrate of 0.63 eV, against a bar of 0.40 and 1.31 for predicting no change", "least_change_taken_as_resolved": "0.65 eV"}, "hole barrier": {"bar": "missed, with an error in a change of substrate of 0.80 eV, against a bar of 0.40 and 1.71 for predicting no change", "least_change_taken_as_resolved": "0.8 eV"}}, "failed": {"a barrier's change between two metals on one substrate": "an error of 0.44 eV, against a bar of 0.40 and 0.38 for predicting no change", "work of separation": "an error in a change of 1.04 J/m², against a bar of 0.45 and 0.54 for predicting no change"}}, "known_limit": "Against measurements of liquid metals on crystals with a gap, this method's works of separation did worse than predicting no change. They are those of ideal, clean faces, and can be many times the measured ones, above all on diamond, SiC and nitrides.", "warnings": ["Nothing tests how far the two crystals would react in time, or whether this interface could be grown. Other faces, endings or oxygen contents can give very different values."], "caution": "Some of these results are doubtful; see the notes after them.", "substrate": {"formula": "ZrS2", "space_group": "P-3m1", "lattice_lengths_A": [3.678, 3.678, 5.856], "face": "(0001)", "cells_in_the_ending": 1, "outer_planes_before_relaxing": "S, Zr at 1.4 Å, S at 2.9 Å", "on_the_relaxed_bare_face": "each element's outermost atom lies at a depth of 0.0 Å for S and 1.4 Å for Zr", "hse06_gap_eV": 1.67, "r2scan_rvv10_gap_without_spin_orbit_coupling_eV": 1.17, "spin_orbit_coupling_included": true, "bare_ionisation_energy_eV": 6.84, "bare_electron_affinity_eV": 5.17}, "film": {"formula": "Cu3Sn", "space_group": "Pmmn", "lattice_lengths_A": [4.282, 5.459, 4.757], "face": "(100)", "cells_in_the_ending": 1, "outer_planes_before_relaxing": "Cu₃Sn, Cu₃Sn at 2.1 Å", "on_the_relaxed_bare_face": "each element's outermost atom lies at a depth of 0.0 Å for Sn and 0.3 Å for Cu", "note": "The lattice lengths are the unstrained crystal's, and the bare levels the strained film's.", "bare_work_function_eV": 4.71}, "fit": "4 cells of Cu₃Sn(100) on 9 of ZrS₂(0001), with [01-2] along [11-20], in 105.4 Å² and 204 atoms; the film is strained by +1.1% and +0.4% in the plane and −0.5% along its normal", "values": {"electron_barrier_eV": 0.21, "hole_barrier_eV": 1.46, "work_of_separation_J_per_m2": 0.45, "shortest_distance_across_A": 2.37, "interface_dipole_eV": -0.67}, "standard_errors": {"electron_barrier_eV": 0.2, "hole_barrier_eV": 0.2, "interface_dipole_eV": 0.2}, "definitions": {"electron_barrier_eV": "The substrate's conduction edge less the Fermi level.", "hole_barrier_eV": "The Fermi level less the substrate's valence edge.", "work_of_separation_J_per_m2": "The energy to part the interface into two relaxed slabs, with the film still strained.", "shortest_distance_across_A": "The shortest distance between an atom of the substrate and one of the film.", "interface_dipole_eV": "How far joining raises the film's levels against the substrate's, from where a common vacuum level puts them.", "standard_errors": "Rough allowances for tied endings, a field in a slab, charge in r²SCAN's bands or a semimetal's gap on the k-mesh. They aren't statistical, and leave out the method's own error."}, "search": ["the learned potential PET-MAD, with D3's dispersion, relaxed 32 placings, and has a work of separation of 0.73 J/m² for this one", "ZrS₂ ends, before relaxing and in one cell of its face, in S, Zr at 1.4 Å, S at 2.9 Å", "Cu₃Sn ends, before relaxing and in one cell of its face, in Cu₃Sn, Cu₃Sn at 2.1 Å"], "other_endings": [], "bonding": "shortest distance across 2.37 Å (Cu–S, the film's atom first); contacts within 1.17 times their covalent radii and 0.7 Å of both atoms' shortest: Cu–S 6.6 per nm² at 2.37–2.72 Å, Sn–S 1.9 per nm² at 2.71–2.76 Å", "structure": {"cell_A": [[11.034, 0.0, 0.0], [-5.517, 9.555, 0.0], [0.0, 0.0, 48.0]], "symbols": "S Zr S S Zr S S Zr S S Zr S S Zr S S Zr S S Zr S S Zr S S Zr S S Zr S S Zr S S Zr S S Zr S S Zr S S Zr S S Zr S S Zr S S Zr S S Zr S S Zr S S Zr S S Zr S S Zr S S Zr S S Zr S S Zr S S Zr S S Zr S S Zr S S Zr S S Zr S S Zr S S Zr S S Zr S S Zr S S Zr S Cu Cu Cu Sn Cu Cu Cu Sn Cu Cu Cu Sn Cu Cu Cu Sn Cu Cu Cu Sn Cu Cu Cu Sn Cu Cu Cu Sn Cu Cu Cu Sn Cu Cu Cu Sn Cu Cu Cu Sn Cu Cu Cu Sn Cu Cu Cu Sn Cu Cu Cu Sn Cu Cu Cu Sn Cu Cu Cu Sn Cu Cu Cu Sn Cu Cu Cu Sn Cu Cu Cu Sn Cu Cu Cu Sn Cu Cu Cu Sn Cu Cu Cu Sn Cu Cu Cu Sn Cu Cu Cu Sn Cu Cu Cu Sn", "substrate_atoms": 108, "positions_from_the_learned_potential_A": [[1.84, 1.05, 7.17], [5.51, 9.54, 8.61], [-0.0, 2.12, 10.04], [1.84, 1.06, 12.96], [0.0, 0.0, 14.4], [0.0, 2.12, 15.84], [1.84, 1.06, 18.82], [0.0, 0.0, 20.26], [0.0, 2.12, 21.7], [1.79, 1.12, 24.68], [11.02, 0.02, 26.12], [-0.14, 2.18, 27.56], [-0.0, 4.24, 7.17], [9.19, 3.17, 8.61], [-1.84, 5.3, 10.04], [0.0, 4.25, 12.96], [-1.84, 3.19, 14.4], [-1.84, 5.31, 15.84], [0.0, 4.25, 18.82], [-1.84, 3.19, 20.26], [-1.84, 5.31, 21.7], [0.07, 4.23, 24.6], [9.17, 3.2, 25.89], [-1.82, 5.32, 27.39], [-1.84, 7.42, 7.17], [7.35, 6.36, 8.61], [-3.68, 8.49, 10.04], [-1.84, 7.43, 12.96], [7.36, 6.37, 14.4], [-3.68, 8.49, 15.84], [-1.84, 7.43, 18.82], [7.36, 6.37, 20.26], [-3.68, 8.49, 21.7], [-1.87, 7.45, 24.58], [-3.68, 6.4, 26.02], [-3.63, 8.5, 27.66], [5.52, 1.05, 7.17], [-1.84, 9.54, 8.61], [3.68, 2.12, 10.04], [5.52, 1.06, 12.96], [3.68, 0.0, 14.4], [3.68, 2.12, 15.84], [5.52, 1.06, 18.82], [3.68, 0.0, 20.26], [3.68, 2.12, 21.7], [5.46, 1.08, 24.52], [3.66, 0.02, 25.99], [3.79, 2.12, 27.53], [3.68, 4.24, 7.17], [1.84, 3.17, 8.61], [1.84, 5.3, 10.04], [3.68, 4.25, 12.96], [1.84, 3.19, 14.4], [1.84, 5.31, 15.84], [3.68, 4.25, 18.82], [1.84, 3.19, 20.26], [1.84, 5.31, 21.7], [3.61, 4.3, 24.67], [1.83, 3.21, 26.14], [1.79, 5.36, 27.66], [1.84, 7.42, 7.17], [-0.0, 6.36, 8.61], [-0.0, 8.49, 10.04], [1.84, 7.43, 12.96], [0.0, 6.37, 14.4], [0.0, 8.49, 15.84], [1.84, 7.43, 18.82], [0.0, 6.37, 20.26], [0.0, 8.49, 21.7], [1.9, 7.39, 24.59], [0.0, 6.38, 25.95], [0.02, 8.52, 27.34], [9.19, 1.05, 7.17], [1.84, 9.54, 8.61], [7.36, 2.12, 10.04], [9.19, 1.06, 12.96], [7.36, 0.0, 14.4], [7.36, 2.12, 15.84], [9.19, 1.06, 18.82], [7.36, 0.0, 20.26], [7.36, 2.12, 21.7], [9.26, 1.05, 24.55], [7.35, 0.03, 25.86], [7.35, 2.13, 27.43], [7.35, 4.24, 7.17], [5.51, 3.17, 8.61], [5.52, 5.3, 10.04], [7.36, 4.25, 12.96], [5.52, 3.19, 14.4], [5.52, 5.31, 15.84], [7.36, 4.25, 18.82], [5.52, 3.19, 20.26], [5.52, 5.31, 21.7], [7.33, 4.31, 24.54], [5.52, 3.19, 25.93], [5.58, 5.23, 27.54], [5.52, 7.42, 7.17], [3.67, 6.36, 8.61], [3.68, 8.49, 10.04], [5.52, 7.43, 12.96], [3.68, 6.37, 14.4], [3.68, 8.49, 15.84], [5.52, 7.43, 18.82], [3.68, 6.37, 20.26], [3.68, 8.49, 21.7], [5.47, 7.47, 24.69], [3.67, 6.39, 26.13], [3.56, 8.61, 27.55], [-0.93, 3.63, 40.49], [0.22, 1.29, 40.51], [4.43, 8.58, 40.51], [8.54, 1.34, 40.83], [-5.29, 9.33, 38.44], [-1.11, 2.06, 38.46], [3.1, 9.33, 38.46], [1.68, 2.12, 38.47], [-0.94, 3.63, 36.37], [0.23, 1.33, 36.35], [4.39, 8.54, 36.35], [8.53, 1.35, 36.3], [-5.4, 9.39, 34.25], [-1.07, 2.1, 34.21], [3.07, 9.28, 34.21], [1.71, 2.09, 34.24], [-0.96, 3.61, 32.14], [0.22, 1.35, 32.15], [4.38, 8.55, 32.16], [8.53, 1.35, 31.97], [-5.3, 9.34, 30.14], [-0.96, 2.13, 29.91], [3.12, 9.19, 29.9], [1.73, 2.1, 30.08], [5.97, 6.02, 40.49], [7.11, 3.68, 40.51], [5.81, 1.41, 40.51], [4.4, 3.73, 40.83], [7.12, 2.16, 38.44], [5.79, 4.45, 38.46], [4.47, 2.17, 38.46], [-2.46, 4.51, 38.47], [5.96, 6.02, 36.37], [7.12, 3.72, 36.35], [5.77, 1.38, 36.35], [4.39, 3.74, 36.3], [7.06, 2.19, 34.2], [5.84, 4.46, 34.2], [4.49, 2.11, 34.19], [-2.45, 4.47, 34.24], [5.96, 5.98, 32.15], [7.1, 3.68, 32.08], [5.8, 1.4, 32.06], [4.39, 3.73, 31.96], [7.1, 2.17, 29.8], [5.92, 4.56, 29.88], [4.45, 2.01, 29.87], [-2.43, 4.49, 29.99], [3.21, 1.24, 40.49], [-1.16, 8.46, 40.51], [-2.47, 6.19, 40.51], [-3.87, 8.51, 40.83], [-1.15, 6.94, 38.44], [-2.49, 9.23, 38.46], [-3.8, 6.95, 38.46], [0.3, 9.29, 38.47], [3.2, 1.24, 36.37], [-1.15, 8.5, 36.35], [-2.5, 6.16, 36.35], [-3.88, 8.51, 36.3], [-1.28, 7.01, 34.24], [-2.37, 9.33, 34.25], [-3.84, 6.8, 34.26], [0.34, 9.29, 34.22], [3.25, 1.24, 32.13], [-1.14, 8.53, 32.14], [-2.52, 6.1, 32.16], [-3.87, 8.51, 32.22], [-1.19, 6.95, 30.17], [-2.5, 9.2, 30.03], [-3.8, 6.92, 30.1], [0.32, 9.25, 29.96], [1.83, 8.41, 40.49], [2.98, 6.07, 40.51], [1.67, 3.8, 40.51], [0.26, 6.12, 40.83], [2.98, 4.55, 38.44], [1.65, 6.84, 38.46], [0.34, 4.56, 38.46], [4.44, 6.9, 38.47], [1.82, 8.4, 36.37], [2.99, 6.11, 36.35], [1.63, 3.77, 36.35], [0.25, 6.12, 36.3], [2.92, 4.59, 34.22], [1.76, 6.93, 34.25], [0.32, 4.41, 34.26], [4.47, 6.88, 34.24], [1.84, 8.42, 32.12], [2.98, 6.09, 32.16], [1.64, 3.76, 32.16], [0.26, 6.13, 32.22], [2.81, 4.64, 29.97], [1.66, 6.88, 30.1], [0.29, 4.51, 30.14], [4.47, 6.87, 30.09]], "relaxed_positions_A": [[1.84, 1.05, 7.17], [5.51, 9.54, 8.61], [-0.0, 2.12, 10.04], [1.84, 1.06, 12.96], [0.0, 0.0, 14.4], [0.0, 2.12, 15.84], [1.84, 1.06, 18.82], [0.0, 0.0, 20.26], [0.0, 2.12, 21.7], [1.79, 1.13, 24.72], [11.0, 0.02, 26.14], [-0.19, 2.14, 27.59], [-0.0, 4.24, 7.17], [9.19, 3.17, 8.61], [-1.84, 5.3, 10.04], [0.0, 4.25, 12.96], [-1.84, 3.19, 14.4], [-1.84, 5.31, 15.84], [0.0, 4.25, 18.82], [-1.84, 3.19, 20.26], [-1.84, 5.31, 21.7], [0.1, 4.22, 24.64], [9.17, 3.19, 25.89], [-1.85, 5.29, 27.4], [-1.84, 7.42, 7.17], [7.35, 6.36, 8.61], [-3.68, 8.49, 10.04], [-1.84, 7.43, 12.96], [7.36, 6.37, 14.4], [-3.68, 8.49, 15.84], [-1.84, 7.43, 18.82], [7.36, 6.37, 20.26], [-3.68, 8.49, 21.7], [-1.86, 7.44, 24.59], [-3.7, 6.39, 26.03], [-3.64, 8.49, 27.67], [5.52, 1.05, 7.17], [-1.84, 9.54, 8.61], [3.68, 2.12, 10.04], [5.52, 1.06, 12.96], [3.68, 0.0, 14.4], [3.68, 2.12, 15.84], [5.52, 1.06, 18.82], [3.68, 0.0, 20.26], [3.68, 2.12, 21.7], [5.47, 1.07, 24.51], [3.65, 0.02, 26.0], [3.82, 2.1, 27.56], [3.68, 4.24, 7.17], [1.84, 3.17, 8.61], [1.84, 5.3, 10.04], [3.68, 4.25, 12.96], [1.84, 3.19, 14.4], [1.84, 5.31, 15.84], [3.68, 4.25, 18.82], [1.84, 3.19, 20.26], [1.84, 5.31, 21.7], [3.59, 4.29, 24.72], [1.83, 3.2, 26.23], [1.78, 5.36, 27.73], [1.84, 7.42, 7.17], [-0.0, 6.36, 8.61], [-0.0, 8.49, 10.04], [1.84, 7.43, 12.96], [0.0, 6.37, 14.4], [0.0, 8.49, 15.84], [1.84, 7.43, 18.82], [0.0, 6.37, 20.26], [0.0, 8.49, 21.7], [1.91, 7.36, 24.62], [-0.01, 6.37, 25.98], [0.01, 8.53, 27.37], [9.19, 1.05, 7.17], [1.84, 9.54, 8.61], [7.36, 2.12, 10.04], [9.19, 1.06, 12.96], [7.36, 0.0, 14.4], [7.36, 2.12, 15.84], [9.19, 1.06, 18.82], [7.36, 0.0, 20.26], [7.36, 2.12, 21.7], [9.25, 1.04, 24.53], [7.35, 0.02, 25.87], [7.34, 2.12, 27.44], [7.35, 4.24, 7.17], [5.51, 3.17, 8.61], [5.52, 5.3, 10.04], [7.36, 4.25, 12.96], [5.52, 3.19, 14.4], [5.52, 5.31, 15.84], [7.36, 4.25, 18.82], [5.52, 3.19, 20.26], [5.52, 5.31, 21.7], [7.33, 4.29, 24.53], [5.51, 3.19, 25.92], [5.6, 5.2, 27.56], [5.52, 7.42, 7.17], [3.67, 6.36, 8.61], [3.68, 8.49, 10.04], [5.52, 7.43, 12.96], [3.68, 6.37, 14.4], [3.68, 8.49, 15.84], [5.52, 7.43, 18.82], [3.68, 6.37, 20.26], [3.68, 8.49, 21.7], [5.46, 7.45, 24.72], [3.67, 6.38, 26.2], [3.56, 8.64, 27.58], [-0.93, 3.63, 40.54], [0.22, 1.29, 40.56], [4.42, 8.58, 40.56], [8.54, 1.35, 40.88], [-5.29, 9.33, 38.49], [-1.11, 2.06, 38.52], [3.09, 9.34, 38.51], [1.68, 2.12, 38.52], [-0.94, 3.63, 36.42], [0.22, 1.34, 36.4], [4.39, 8.55, 36.4], [8.53, 1.35, 36.36], [-5.42, 9.4, 34.29], [-1.06, 2.1, 34.26], [3.08, 9.27, 34.26], [1.73, 2.09, 34.28], [-0.95, 3.61, 32.18], [0.22, 1.36, 32.18], [4.37, 8.55, 32.18], [8.53, 1.35, 31.98], [-5.31, 9.34, 30.18], [-0.93, 2.16, 29.92], [3.11, 9.15, 29.91], [1.75, 2.1, 30.1], [5.96, 6.02, 40.54], [7.11, 3.68, 40.56], [5.8, 1.41, 40.56], [4.4, 3.74, 40.88], [7.12, 2.16, 38.49], [5.79, 4.45, 38.52], [4.47, 2.17, 38.51], [-2.46, 4.51, 38.52], [5.96, 6.02, 36.42], [7.12, 3.72, 36.4], [5.77, 1.38, 36.4], [4.39, 3.74, 36.36], [7.05, 2.2, 34.24], [5.84, 4.45, 34.24], [4.49, 2.11, 34.24], [-2.44, 4.45, 34.27], [5.97, 5.97, 32.18], [7.11, 3.68, 32.09], [5.8, 1.41, 32.08], [4.38, 3.74, 31.98], [7.1, 2.18, 29.8], [5.97, 4.59, 29.9], [4.45, 1.96, 29.89], [-2.39, 4.51, 29.99], [3.21, 1.24, 40.54], [-1.16, 8.46, 40.56], [-2.47, 6.19, 40.56], [-3.88, 8.51, 40.88], [-1.16, 6.94, 38.49], [-2.49, 9.23, 38.52], [-3.8, 6.95, 38.51], [0.3, 9.29, 38.52], [3.2, 1.24, 36.42], [-1.15, 8.5, 36.4], [-2.51, 6.16, 36.4], [-3.89, 8.51, 36.36], [-1.3, 7.02, 34.28], [-2.36, 9.34, 34.3], [-3.84, 6.79, 34.3], [0.35, 9.29, 34.26], [3.25, 1.24, 32.16], [-1.14, 8.55, 32.18], [-2.53, 6.1, 32.2], [-3.89, 8.52, 32.25], [-1.22, 6.97, 30.24], [-2.52, 9.2, 30.04], [-3.8, 6.94, 30.12], [0.32, 9.22, 29.97], [1.83, 8.41, 40.54], [2.97, 6.07, 40.56], [1.67, 3.8, 40.56], [0.26, 6.12, 40.88], [2.98, 4.55, 38.49], [1.65, 6.84, 38.52], [0.33, 4.56, 38.51], [4.44, 6.9, 38.52], [1.82, 8.41, 36.42], [2.98, 6.11, 36.4], [1.63, 3.77, 36.4], [0.25, 6.13, 36.36], [2.91, 4.59, 34.27], [1.77, 6.92, 34.3], [0.32, 4.42, 34.3], [4.48, 6.87, 34.28], [1.85, 8.42, 32.16], [2.99, 6.11, 32.2], [1.64, 3.76, 32.2], [0.25, 6.13, 32.24], [2.78, 4.67, 30.04], [1.67, 6.89, 30.12], [0.29, 4.5, 30.16], [4.49, 6.86, 30.11]], "largest_force_eV_per_A": 0.017}, "notes_on_the_results": {"warnings": ["The Fermi level has reached r²SCAN's own conduction band, whose carriers hold it back, so the barriers are less sure. The edges are read just behind the relaxed atoms."]}, "run_times": ["structure search with the learned potential PET-MAD and D3 (204 atoms): 272 s on 16 vCPUs (AMD EPYC).", "r²SCAN+rVV10 potentials and edges of a bulk crystal in our DFT code (3 atoms): 11 s on 16 vCPUs (Intel Xeon).", "HSE06 band edges of a bulk crystal in our DFT code (3 atoms): 8 s on 16 vCPUs (AMD EPYC).", "r²SCAN+rVV10 relaxation of a slab in our DFT code, 3 runs (96 to 204 atoms): 70 to 1,091 s each on 16 vCPUs (Intel Xeon).", "r²SCAN+rVV10 single point of a slab in our DFT code (204 atoms): 469 s on 60 vCPUs (Intel Xeon).", "r²SCAN+rVV10 single point of a slab in our DFT code, 2 runs (96 to 108 atoms): 155 to 398 s each on 16 vCPUs (Intel Xeon)."]}